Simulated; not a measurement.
{"series": "Clusters of 4 Ag atoms", "what_changes": "the substrate", "about": "These values are gathered from the members' own records, and the series may have further members that aren't given here. A pair of members is compared in the methods that have both. The methods disagree on it if two put it in opposite orders, each by more than any stated margin, and it's otherwise too close to tell if one is within that margin. Signs are counted likewise. A percentage is null where the mean size is within the margin. Agreement between methods doesn't show that they're right.", "quantities": [{"quantity": "binding per atom, against lone adatoms, in eV", "methods_and_checks": ["Slab DFT in our DFT code, on the lowest flat and heaped clusters that a search with learned potentials and DFT found. Each semilocal method relaxed those, and any hybrid's or VASP's values are single points. A positive binding is a gain. One that breaks or much stretches a bond of the slab counts as reacted, and is used only where no other was found, or where most clusters react. A cluster is heaped if an atom sits on top of others, or stands over 1.2 Å above one and clearly further from the slab, so an upright one counts. Any other is called flat, and can be tilted, puckered or even three-dimensional. Either may be a saddle. This method missed our own marks against measurements. In r²SCAN+rVV10, dimers' binding on metals had a median error of 47% (0.09 eV; always guessing the measured median gives 34%), too strong in 6 of 14, with the right sign in 10 of 11 changes over 0.1 eV. Lone atoms' binding, nearly all on metals, had a median error of 26% (0.53 eV; always guessing the measured median gives 15%), too strong in 21 of 26, with the right sign in 48 of 62 changes over 0.1 eV. Whether the flat cluster of six is the lower gave the observed wetting in 50 of 59 pairs, and wrongly said 'wets' in 9 and 'does not wet' in 0, while guessing that metals alone are wetted gets 50. No nitride, silica or passivated face was among these. The search can miss a form's lowest cluster, and the slab, its mesh or a sheet's cell can be too small. A search of twice the effort from another seed, on 25 random pairs whose surface mostly stays intact, ended over 0.1 eV lower for 8 of 129 structures and as much higher for 1 (by at most 1.2 eV, or 11% of that one's binding against free atoms). It found 6 forms that the first hadn't, and missed 3. With a denser mesh (and a metal one layer thicker) or a wider sheet, the binding per atom of 12 clusters of four against free atoms moved by at most 0.09 eV (2%). Heaped less flat moved by at most 0.11 eV (10% of its mean size), but for one case whose new search missed the lowest heap, by 2.0 eV."], "members": [{"member": "4H-SiC(0001), with one H on each top Si atom", "r²SCAN+rVV10": 1.13, "PBEsol": 1.14, "rev-vdW-DF2": 1.11, "HSE06+D3(BJ)": 0.99}, {"member": "Ag(111)", "r²SCAN+rVV10": 0.24, "RPBE": 0.13, "PBEsol": 0.23}, {"member": "Al(111)", "r²SCAN+rVV10": 0.31, "RPBE": 0.16, "PBEsol": 0.29}, {"member": "Co(0001)", "RPBE": 0.05, "r²SCAN+rVV10": 0.15}, {"member": "Cu(100)", "r²SCAN+rVV10": 0.2, "RPBE": 0.12, "PBEsol": 0.21}, {"member": "Cu(111)", "r²SCAN+rVV10": 0.14, "RPBE": 0.03, "PBEsol": 0.16}, {"member": "Ir(111)", "r²SCAN+rVV10": 0.13, "RPBE": 0.03, "PBEsol": 0.14}, {"member": "Mo(110)", "r²SCAN+rVV10": 0.15, "RPBE": 0.04, "PBEsol": 0.16}, {"member": "Mo(110), with half a layer of O in threefold hollows (2×1)", "note": "Its own record lists doubts.", "r²SCAN+rVV10": 0.08, "RPBE": 0.08, "PBEsol": 0.07}, {"member": "Pt(111)", "note": "Its own record lists doubts.", "r²SCAN+rVV10": 0.11, "RPBE": 0.02, "PBEsol": 0.15}, {"member": "Rh(111)", "note": "Its own record lists doubts.", "PBEsol": 0.21, "r²SCAN+rVV10": 0.21, "RPBE": 0.11}, {"member": "Ru(0001)", "note": "Its own record lists doubts.", "r²SCAN+rVV10": 0.14, "RPBE": 0.03, "PBEsol": 0.15}, {"member": "Ru(0001), with a full layer of H in fcc hollows", "r²SCAN+rVV10": 0.39, "RPBE": 0.37, "PBEsol": 0.4}, {"member": "Ru(0001), with a quarter layer of O in hcp hollows (2×2)", "note": "Its own record lists doubts.", "r²SCAN+rVV10": 0.17, "RPBE": 0.06, "PBEsol": 0.16}, {"member": "Si(100)-(2×1), with one H on each dimer atom", "note": "Its flat form's atoms differ in height by 0.9 Å, so that form isn't a level layer. A reacted structure lies 0.5 eV lower in r²SCAN+rVV10. Its own record lists doubts.", "r²SCAN+rVV10": 0.61, "PBEsol": 0.45, "rev-vdW-DF2": 0.57, "HSE06+D3(BJ)": 0.6}, {"member": "Si(111), with one CH₃ on each top Si atom", "note": "A cluster on top may be only metastable, and bindings can't be compared between metals here.", "r²SCAN+rVV10": 1.2, "PBEsol": 1.32, "rev-vdW-DF2": 1.15, "HSE06+D3(BJ)": 1.04}, {"member": "Si(111), with one H on each top Si atom", "note": "A reacted structure lies 0.7 eV lower in r²SCAN+rVV10. Its own record lists doubts.", "r²SCAN+rVV10": 0.96, "PBEsol": 0.75, "rev-vdW-DF2": 0.96, "HSE06+D3(BJ)": 0.91}, {"member": "Ta(110)", "r²SCAN+rVV10": 0.02, "RPBE": -0.04, "PBEsol": 0.04}, {"member": "Ti(0001)", "note": "Its own record lists doubts.", "PBEsol": 0.08, "r²SCAN+rVV10": 0.19, "RPBE": 0.04}, {"member": "TiN(111), with a full layer of F in the places of the next N", "note": "Its flat form's atoms differ in height by 1.1 Å, so that form isn't a level layer. Its own record lists doubts.", "r²SCAN+rVV10": 1.22, "RPBE": 0.98, "PBEsol": 1.34}, {"member": "TiN(111), with a full layer of NH in the places of the next N", "note": "Its own record lists doubts.", "r²SCAN+rVV10": 0.98, "RPBE": 0.71, "PBEsol": 0.92}, {"member": "TiN(111), with a full layer of O in the places of the next N", "r²SCAN+rVV10": 0.64, "RPBE": 0.59, "PBEsol": 0.71}, {"member": "W(110)", "r²SCAN+rVV10": 0.1, "RPBE": 0.01, "PBEsol": 0.11}, {"member": "W(110), with half a layer of O in threefold hollows (2×1)", "note": "Its own record lists doubts.", "r²SCAN+rVV10": 0.02, "RPBE": 0.04, "PBEsol": 0.03}, {"member": "a free monolayer of MoS₂, with one top S in 16 missing", "note": "The lone adatom sits in the cell's one vacancy, so a binding against lone adatoms or smaller clusters sets one cluster on one vacancy against parts that each have their own. It's far weaker than the binding of an atom that arrives over the perfect sheet, and a negative value doesn't mean that the atoms repel. Its flat form's atoms differ in height by 1.9 Å, so that form isn't a level layer. Its own record lists doubts.", "r²SCAN+rVV10": -0.48, "PBEsol": -0.46, "rev-vdW-DF2": -0.42, "HSE06+D3(BJ)": -0.68}, {"member": "bare AlN(10-10)", "r²SCAN+rVV10": 0.69, "PBEsol": 0.78, "rev-vdW-DF2": 0.69, "HSE06+D3(BJ)": 0.68}, {"member": "bare CoSi₂(111), ending in a Si–Co–Si trilayer", "r²SCAN+rVV10": -0.32, "RPBE": -0.3}, {"member": "bare GaAs(110)", "note": "Its flat form's atoms differ in height by 1.0 Å, so that form isn't a level layer. Its own record lists doubts.", "r²SCAN+rVV10": 0.53, "PBEsol": 0.52, "rev-vdW-DF2": 0.49, "HSE06+D3(BJ)": 0.55}, {"member": "bare GaN(10-10)", "r²SCAN+rVV10": 0.65, "PBEsol": 0.72, "rev-vdW-DF2": 0.61, "HSE06+D3(BJ)": 0.66}, {"member": "bare Ge(100), with buckled dimers (p(2×2))", "note": "Its heaped form reaches 1.4 Å deeper than the flat one, into the surface or a hollow of it, and so isn't a mound on top. In PBEsol and rev-vdW-DF2 its lone adatom is another, from a wider search. Its own record lists doubts.", "r²SCAN+rVV10": 0.38, "PBEsol": 0.3, "rev-vdW-DF2": 0.22, "HSE06+D3(BJ)": 0.43}, {"member": "bare InP(110)", "note": "Its flat form's atoms differ in height by 1.0 Å, so that form isn't a level layer. Its heaped form reaches 2.8 Å deeper than the flat one, into the surface or a hollow of it, and so isn't a mound on top. Its own record lists doubts.", "r²SCAN+rVV10": 0.54, "PBEsol": 0.57, "rev-vdW-DF2": 0.49, "HSE06+D3(BJ)": 0.59}, {"member": "bare MgO(100)", "r²SCAN+rVV10": 0.96, "PBEsol": 1.08, "rev-vdW-DF2": 0.96, "HSE06+D3(BJ)": 0.93}, {"member": "bare NiAl(110)", "note": "Its own record lists doubts.", "r²SCAN+rVV10": 0.06, "RPBE": 0.01}, {"member": "bare RuAl(110)", "note": "Its own record lists doubts.", "PBEsol": 0.24, "RPBE": 0.11}, {"member": "bare RuO₂(110)", "note": "Its own record lists doubts.", "PBEsol": 0.74, "r²SCAN+rVV10": 0.8, "RPBE": 0.51}, {"member": "bare Si(100), with buckled dimers (p(2×2))", "note": "In PBEsol its lone adatom is another, from a wider search. Its own record lists doubts.", "r²SCAN+rVV10": 0.12, "PBEsol": 0.19, "rev-vdW-DF2": 0.2, "HSE06+D3(BJ)": 0.13}, {"member": "bare TaC(100)", "r²SCAN+rVV10": 0.61, "RPBE": 0.37, "PBEsol": 0.6}, {"member": "bare TiC(100)", "r²SCAN+rVV10": 0.54, "RPBE": 0.48, "PBEsol": 0.55}, {"member": "bare TiN(100)", "note": "Its own record lists doubts.", "r²SCAN+rVV10": 0.55, "RPBE": 0.32, "PBEsol": 0.58}, {"member": "bare TiN(111), ending in Ti", "note": "Its own record lists doubts.", "PBEsol": 0.13, "r²SCAN+rVV10": 0.16, "RPBE": 0.02}, {"member": "bare WC(0001), ending in W", "note": "Its own record lists doubts.", "r²SCAN+rVV10": 0.02, "RPBE": -0.03, "PBEsol": 0.1}, {"member": "bare ZrN(100)", "note": "Its own record lists doubts.", "r²SCAN+rVV10": 0.32, "RPBE": 0.11, "PBEsol": 0.37}, {"member": "bare cubic TaN(100), distorted", "note": "Its own record lists doubts.", "PBEsol": 0.43, "r²SCAN+rVV10": 0.4, "RPBE": 0.2}, {"member": "bare monoclinic HfO₂(-111)", "r²SCAN+rVV10": 1.0, "PBEsol": 1.11, "rev-vdW-DF2": 1.01, "HSE06+D3(BJ)": 1.0}, {"member": "bare rutile TiO₂(110)", "note": "Its own record lists doubts.", "r²SCAN+rVV10": 0.9, "PBEsol": 0.9, "rev-vdW-DF2": 0.85, "HSE06+D3(BJ)": 1.03}, {"member": "bare wurtzite ZnO(10-10)", "r²SCAN+rVV10": 0.87, "PBEsol": 0.92, "rev-vdW-DF2": 0.79, "HSE06+D3(BJ)": 0.86}, {"member": "bare α-Al₂O₃(0001)", "note": "Its flat form's atoms differ in height by 1.1 Å, so that form isn't a level layer.", "r²SCAN+rVV10": 1.17, "PBEsol": 1.31, "rev-vdW-DF2": 1.16, "HSE06+D3(BJ)": 1.19}, {"member": "bare β-Mo₂N(001)", "note": "Its own record lists doubts.", "PBEsol": 0.04, "r²SCAN+rVV10": 0.11}, {"member": "bare β-Si₃N₄(0001)", "note": "Its own record lists doubts.", "r²SCAN+rVV10": 0.17, "PBEsol": 0.22, "rev-vdW-DF2": 0.31, "HSE06+D3(BJ)": 0.2}, {"member": "bare θ-TaN(0001), ending in Ta", "note": "Its own record lists doubts.", "PBEsol": 0.07, "r²SCAN+rVV10": 0.03, "RPBE": -0.05}, {"member": "graphene", "r²SCAN+rVV10": 1.2, "PBEsol": 1.35, "rev-vdW-DF2": 1.15}, {"member": "hydroxylated monoclinic HfO₂(-111), with 2.3 terminal OH and 2.3 bridging OH per nm²", "r²SCAN+rVV10": 1.07, "PBEsol": 1.18, "rev-vdW-DF2": 1.03, "HSE06+D3(BJ)": 1.02}, {"member": "hydroxylated α-Al₂O₃(0001), with 15.3 bridging OH per nm²", "note": "Its flat form's atoms differ in height by 0.9 Å, so that form isn't a level layer.", "r²SCAN+rVV10": 1.03, "PBEsol": 1.2, "rev-vdW-DF2": 1.04, "HSE06+D3(BJ)": 0.99}, {"member": "monolayer 1T-HfS₂", "note": "Its own record lists doubts.", "r²SCAN+rVV10": 0.44, "PBEsol": 0.31, "rev-vdW-DF2": 0.39, "HSE06+D3(BJ)": 0.4}, {"member": "monolayer 1T-SnS₂", "r²SCAN+rVV10": 0.29, "PBEsol": 0.18, "rev-vdW-DF2": 0.19, "HSE06+D3(BJ)": 0.29}, {"member": "monolayer MoSe₂", "note": "Its own record lists doubts.", "r²SCAN+rVV10": 0.86, "PBEsol": 0.87, "rev-vdW-DF2": 0.82, "HSE06+D3(BJ)": 0.76}, {"member": "monolayer MoS₂", "note": "Its own record lists doubts.", "r²SCAN+rVV10": 0.86, "PBEsol": 0.88, "rev-vdW-DF2": 0.82, "HSE06+D3(BJ)": 0.78}, {"member": "monolayer WSe₂", "r²SCAN+rVV10": 0.94, "PBEsol": 0.95, "rev-vdW-DF2": 0.88, "HSE06+D3(BJ)": 0.84}, {"member": "monolayer WS₂", "r²SCAN+rVV10": 0.95, "PBEsol": 0.96, "rev-vdW-DF2": 0.9, "HSE06+D3(BJ)": 0.87}, {"member": "monolayer h-BN", "r²SCAN+rVV10": 1.19, "PBEsol": 1.35, "rev-vdW-DF2": 1.16, "HSE06+D3(BJ)": 1.08}, {"member": "α-cristobalite SiO₂(101) with 2.4 OSiMe₃ and 2.4 OH per nm²", "note": "Its flat form's atoms differ in height by 1.8 Å, so that form isn't a level layer. Its own record lists doubts.", "r²SCAN+rVV10": 1.17, "PBEsol": 1.3, "rev-vdW-DF2": 1.1, "HSE06+D3(BJ)": 0.97}, {"member": "α-cristobalite SiO₂(101) with 4.9 F per nm²", "r²SCAN+rVV10": 1.2, "PBEsol": 1.34, "rev-vdW-DF2": 1.13, "HSE06+D3(BJ)": 1.02}, {"member": "α-cristobalite SiO₂(101) with 4.9 single silanols per nm²", "note": "Its own record lists doubts.", "r²SCAN+rVV10": 1.18, "PBEsol": 1.31, "rev-vdW-DF2": 1.19, "HSE06+D3(BJ)": 1.11}, {"member": "β-Si₃N₄(10-10) with 4.5 NH₂ and 4.5 NH per nm²", "note": "Its own record lists doubts.", "r²SCAN+rVV10": 1.25, "PBEsol": 1.37, "rev-vdW-DF2": 1.25, "HSE06+D3(BJ)": 1.23}, {"member": "θ-TaN(0001), with a full layer of NH in the places of the next N", "note": "In r²SCAN+rVV10 its lone adatom is another, from a wider search. Its own record lists doubts.", "PBEsol": 1.09, "r²SCAN+rVV10": 1.02, "RPBE": 0.84}]}, {"quantity": "energy per atom over the bulk metal, in eV", "methods_and_checks": ["Slab DFT in our DFT code, on the lowest flat and heaped clusters that a search with learned potentials and DFT found. Each semilocal method relaxed those, and any hybrid's or VASP's values are single points. A positive binding is a gain. One that breaks or much stretches a bond of the slab counts as reacted, and is used only where no other was found, or where most clusters react. A cluster is heaped if an atom sits on top of others, or stands over 1.2 Å above one and clearly further from the slab, so an upright one counts. Any other is called flat, and can be tilted, puckered or even three-dimensional. Either may be a saddle. This method missed our own marks against measurements. In r²SCAN+rVV10, dimers' binding on metals had a median error of 47% (0.09 eV; always guessing the measured median gives 34%), too strong in 6 of 14, with the right sign in 10 of 11 changes over 0.1 eV. Lone atoms' binding, nearly all on metals, had a median error of 26% (0.53 eV; always guessing the measured median gives 15%), too strong in 21 of 26, with the right sign in 48 of 62 changes over 0.1 eV. Whether the flat cluster of six is the lower gave the observed wetting in 50 of 59 pairs, and wrongly said 'wets' in 9 and 'does not wet' in 0, while guessing that metals alone are wetted gets 50. No nitride, silica or passivated face was among these. The search can miss a form's lowest cluster, and the slab, its mesh or a sheet's cell can be too small. A search of twice the effort from another seed, on 25 random pairs whose surface mostly stays intact, ended over 0.1 eV lower for 8 of 129 structures and as much higher for 1 (by at most 1.2 eV, or 11% of that one's binding against free atoms). It found 6 forms that the first hadn't, and missed 3. With a denser mesh (and a metal one layer thicker) or a wider sheet, the binding per atom of 12 clusters of four against free atoms moved by at most 0.09 eV (2%). Heaped less flat moved by at most 0.11 eV (10% of its mean size), but for one case whose new search missed the lowest heap, by 2.0 eV."], "members": [{"member": "4H-SiC(0001), with one H on each top Si atom", "r²SCAN+rVV10": 1.67, "PBEsol": 1.54, "rev-vdW-DF2": 1.41}, {"member": "Ag(111)", "r²SCAN+rVV10": 0.53, "RPBE": 0.35, "PBEsol": 0.52}, {"member": "Al(111)", "r²SCAN+rVV10": 0.47, "RPBE": 0.1, "PBEsol": 0.29}, {"member": "Co(0001)", "RPBE": 0.01, "r²SCAN+rVV10": 0.19}, {"member": "Cu(100)", "r²SCAN+rVV10": 0.13, "RPBE": 0.0, "PBEsol": 0.12}, {"member": "Cu(111)", "r²SCAN+rVV10": 0.3, "RPBE": 0.14, "PBEsol": 0.3}, {"member": "Ir(111)", "r²SCAN+rVV10": 0.08, "RPBE": -0.06, "PBEsol": 0.09}, {"member": "Mo(110)", "r²SCAN+rVV10": -0.05, "RPBE": -0.28, "PBEsol": -0.11}, {"member": "Mo(110), with half a layer of O in threefold hollows (2×1)", "note": "Its own record lists doubts.", "r²SCAN+rVV10": 0.7, "RPBE": 0.44, "PBEsol": 0.68}, {"member": "Pt(111)", "note": "Its own record lists doubts.", "r²SCAN+rVV10": -0.01, "RPBE": -0.11, "PBEsol": 0.05}, {"member": "Rh(111)", "note": "Its own record lists doubts.", "PBEsol": 0.08, "r²SCAN+rVV10": 0.09, "RPBE": -0.06}, {"member": "Ru(0001)", "note": "Its own record lists doubts.", "r²SCAN+rVV10": 0.02, "RPBE": -0.16, "PBEsol": -0.01}, {"member": "Ru(0001), with a full layer of H in fcc hollows", "r²SCAN+rVV10": 0.78, "RPBE": 0.53, "PBEsol": 0.72}, {"member": "Ru(0001), with a quarter layer of O in hcp hollows (2×2)", "note": "Its own record lists doubts.", "r²SCAN+rVV10": 0.42, "RPBE": 0.27, "PBEsol": 0.41}, {"member": "Si(100)-(2×1), with one H on each dimer atom", "note": "Its flat form's atoms differ in height by 0.9 Å, so that form isn't a level layer. A reacted structure lies 0.5 eV lower in r²SCAN+rVV10. Its own record lists doubts.", "r²SCAN+rVV10": 1.36, "PBEsol": 1.13, "rev-vdW-DF2": 1.2}, {"member": "Si(111), with one CH₃ on each top Si atom", "note": "A cluster on top may be only metastable, and bindings can't be compared between metals here.", "r²SCAN+rVV10": 1.72, "PBEsol": 1.63, "rev-vdW-DF2": 1.46}, {"member": "Si(111), with one H on each top Si atom", "note": "A reacted structure lies 0.7 eV lower in r²SCAN+rVV10. Its own record lists doubts.", "r²SCAN+rVV10": 1.58, "PBEsol": 1.41, "rev-vdW-DF2": 1.34}, {"member": "Ta(110)", "r²SCAN+rVV10": -0.31, "RPBE": -0.54, "PBEsol": -0.31}, {"member": "Ti(0001)", "note": "Its own record lists doubts.", "PBEsol": -0.28, "r²SCAN+rVV10": -0.03, "RPBE": -0.43}, {"member": "TiN(111), with a full layer of F in the places of the next N", "note": "Its flat form's atoms differ in height by 1.1 Å, so that form isn't a level layer. Its own record lists doubts.", "r²SCAN+rVV10": 1.74, "RPBE": 1.02, "PBEsol": 1.7}, {"member": "TiN(111), with a full layer of NH in the places of the next N", "note": "Its own record lists doubts.", "r²SCAN+rVV10": 1.52, "RPBE": 0.97, "PBEsol": 1.45}, {"member": "TiN(111), with a full layer of O in the places of the next N", "r²SCAN+rVV10": 1.25, "RPBE": 0.9, "PBEsol": 1.28}, {"member": "W(110)", "r²SCAN+rVV10": -0.1, "RPBE": -0.31, "PBEsol": -0.14}, {"member": "W(110), with half a layer of O in threefold hollows (2×1)", "note": "Its own record lists doubts.", "r²SCAN+rVV10": 0.64, "RPBE": 0.36, "PBEsol": 0.6}, {"member": "a free monolayer of MoS₂, with one top S in 16 missing", "note": "Its flat form's atoms differ in height by 1.9 Å, so that form isn't a level layer. Its own record lists doubts.", "r²SCAN+rVV10": 0.99, "PBEsol": 0.98, "rev-vdW-DF2": 0.91}, {"member": "bare AlN(10-10)", "r²SCAN+rVV10": 0.8, "PBEsol": 0.73, "rev-vdW-DF2": 0.63}, {"member": "bare CoSi₂(111), ending in a Si–Co–Si trilayer", "r²SCAN+rVV10": 0.05, "RPBE": -0.06}, {"member": "bare GaAs(110)", "note": "Its flat form's atoms differ in height by 1.0 Å, so that form isn't a level layer. Its own record lists doubts.", "r²SCAN+rVV10": 0.77, "PBEsol": 0.69, "rev-vdW-DF2": 0.66}, {"member": "bare GaN(10-10)", "r²SCAN+rVV10": 0.83, "PBEsol": 0.82, "rev-vdW-DF2": 0.7}, {"member": "bare Ge(100), with buckled dimers (p(2×2))", "note": "Its heaped form reaches 1.4 Å deeper than the flat one, into the surface or a hollow of it, and so isn't a mound on top. In PBEsol and rev-vdW-DF2 its lone adatom is another, from a wider search. Its own record lists doubts.", "r²SCAN+rVV10": 0.48, "PBEsol": 0.46, "rev-vdW-DF2": 0.42}, {"member": "bare InP(110)", "note": "Its flat form's atoms differ in height by 1.0 Å, so that form isn't a level layer. Its heaped form reaches 2.8 Å deeper than the flat one, into the surface or a hollow of it, and so isn't a mound on top. Its own record lists doubts.", "r²SCAN+rVV10": 0.68, "PBEsol": 0.57, "rev-vdW-DF2": 0.57}, {"member": "bare MgO(100)", "r²SCAN+rVV10": 1.46, "PBEsol": 1.38, "rev-vdW-DF2": 1.24}, {"member": "bare NiAl(110)", "note": "Its own record lists doubts.", "RPBE": 0.04}, {"member": "bare RuAl(110)", "note": "Its own record lists doubts.", "PBEsol": 0.06, "r²SCAN+rVV10": 0.13, "RPBE": -0.09}, {"member": "bare RuO₂(110)", "note": "Its own record lists doubts.", "PBEsol": 0.71, "r²SCAN+rVV10": 0.66, "RPBE": 0.5}, {"member": "bare Si(100), with buckled dimers (p(2×2))", "note": "In PBEsol its lone adatom is another, from a wider search. Its own record lists doubts.", "r²SCAN+rVV10": 0.27, "PBEsol": 0.22, "rev-vdW-DF2": 0.18}, {"member": "bare TaC(100)", "r²SCAN+rVV10": 0.74, "RPBE": 0.48, "PBEsol": 0.67}, {"member": "bare TiC(100)", "r²SCAN+rVV10": 0.81, "RPBE": 0.51, "PBEsol": 0.72}, {"member": "bare TiN(100)", "note": "Its own record lists doubts.", "r²SCAN+rVV10": 1.05, "RPBE": 0.74, "PBEsol": 1.04}, {"member": "bare TiN(111), ending in Ti", "note": "Its own record lists doubts.", "PBEsol": -0.32, "r²SCAN+rVV10": -0.21, "RPBE": -0.5}, {"member": "bare WC(0001), ending in W", "note": "Its own record lists doubts.", "r²SCAN+rVV10": 0.04, "RPBE": -0.14, "PBEsol": -0.03}, {"member": "bare ZrN(100)", "note": "Its own record lists doubts.", "r²SCAN+rVV10": 0.73, "RPBE": 0.44, "PBEsol": 0.77}, {"member": "bare cubic TaN(100), distorted", "note": "Its own record lists doubts.", "PBEsol": 0.73, "r²SCAN+rVV10": 0.76, "RPBE": 0.5}, {"member": "bare monoclinic HfO₂(-111)", "r²SCAN+rVV10": 1.19, "PBEsol": 1.21, "rev-vdW-DF2": 1.06}, {"member": "bare rutile TiO₂(110)", "note": "Its own record lists doubts.", "r²SCAN+rVV10": 1.19, "PBEsol": 1.25, "rev-vdW-DF2": 1.09}, {"member": "bare wurtzite ZnO(10-10)", "r²SCAN+rVV10": 0.94, "PBEsol": 0.98, "rev-vdW-DF2": 0.83}, {"member": "bare α-Al₂O₃(0001)", "note": "Its flat form's atoms differ in height by 1.1 Å, so that form isn't a level layer.", "r²SCAN+rVV10": 1.12, "PBEsol": 1.1, "rev-vdW-DF2": 0.95}, {"member": "bare β-Mo₂N(001)", "note": "Its own record lists doubts.", "PBEsol": 0.15, "r²SCAN+rVV10": 0.24}, {"member": "bare β-Si₃N₄(0001)", "note": "Its own record lists doubts.", "r²SCAN+rVV10": 0.49, "PBEsol": 0.45, "rev-vdW-DF2": 0.39}, {"member": "bare θ-TaN(0001), ending in Ta", "note": "Its own record lists doubts.", "PBEsol": -0.39, "r²SCAN+rVV10": -0.34, "RPBE": -0.52}, {"member": "graphene", "r²SCAN+rVV10": 1.7, "PBEsol": 1.63, "rev-vdW-DF2": 1.43}, {"member": "hydroxylated monoclinic HfO₂(-111), with 2.3 terminal OH and 2.3 bridging OH per nm²", "r²SCAN+rVV10": 1.23, "PBEsol": 1.26, "rev-vdW-DF2": 1.12}, {"member": "hydroxylated α-Al₂O₃(0001), with 15.3 bridging OH per nm²", "note": "Its flat form's atoms differ in height by 0.9 Å, so that form isn't a level layer.", "r²SCAN+rVV10": 1.5, "PBEsol": 1.44, "rev-vdW-DF2": 1.25}, {"member": "monolayer 1T-HfS₂", "note": "Its own record lists doubts.", "r²SCAN+rVV10": 1.25, "PBEsol": 1.08, "rev-vdW-DF2": 1.06}, {"member": "monolayer 1T-SnS₂", "r²SCAN+rVV10": 1.12, "PBEsol": 0.96, "rev-vdW-DF2": 0.87}, {"member": "monolayer MoSe₂", "note": "Its own record lists doubts.", "r²SCAN+rVV10": 1.46, "PBEsol": 1.4, "rev-vdW-DF2": 1.25}, {"member": "monolayer MoS₂", "note": "Its own record lists doubts.", "r²SCAN+rVV10": 1.45, "PBEsol": 1.39, "rev-vdW-DF2": 1.24}, {"member": "monolayer WSe₂", "r²SCAN+rVV10": 1.52, "PBEsol": 1.45, "rev-vdW-DF2": 1.3}, {"member": "monolayer WS₂", "r²SCAN+rVV10": 1.52, "PBEsol": 1.45, "rev-vdW-DF2": 1.29}, {"member": "monolayer h-BN", "r²SCAN+rVV10": 1.69, "PBEsol": 1.61, "rev-vdW-DF2": 1.42}, {"member": "α-cristobalite SiO₂(101) with 2.4 OSiMe₃ and 2.4 OH per nm²", "note": "Its flat form's atoms differ in height by 1.8 Å, so that form isn't a level layer. Its own record lists doubts.", "r²SCAN+rVV10": 1.54, "PBEsol": 1.57, "rev-vdW-DF2": 1.35}, {"member": "α-cristobalite SiO₂(101) with 4.9 F per nm²", "r²SCAN+rVV10": 1.73, "PBEsol": 1.69, "rev-vdW-DF2": 1.48}, {"member": "α-cristobalite SiO₂(101) with 4.9 single silanols per nm²", "note": "Its own record lists doubts.", "r²SCAN+rVV10": 1.58, "PBEsol": 1.55, "rev-vdW-DF2": 1.35}, {"member": "β-Si₃N₄(10-10) with 4.5 NH₂ and 4.5 NH per nm²", "note": "Its own record lists doubts.", "r²SCAN+rVV10": 1.2, "PBEsol": 1.18, "rev-vdW-DF2": 0.98}, {"member": "θ-TaN(0001), with a full layer of NH in the places of the next N", "note": "In r²SCAN+rVV10 its lone adatom is another, from a wider search. Its own record lists doubts.", "PBEsol": 1.49, "r²SCAN+rVV10": 1.53, "RPBE": 1.0}]}, {"quantity": "heaped less flat, for the whole cluster (positive if flat is lower), in eV", "methods_and_checks": ["Slab DFT in our DFT code, on the lowest flat and heaped clusters that a search with learned potentials and DFT found. Each semilocal method relaxed those, and any hybrid's or VASP's values are single points. A positive binding is a gain. One that breaks or much stretches a bond of the slab counts as reacted, and is used only where no other was found, or where most clusters react. A cluster is heaped if an atom sits on top of others, or stands over 1.2 Å above one and clearly further from the slab, so an upright one counts. Any other is called flat, and can be tilted, puckered or even three-dimensional. Either may be a saddle. This method missed our own marks against measurements. In r²SCAN+rVV10, dimers' binding on metals had a median error of 47% (0.09 eV; always guessing the measured median gives 34%), too strong in 6 of 14, with the right sign in 10 of 11 changes over 0.1 eV. Lone atoms' binding, nearly all on metals, had a median error of 26% (0.53 eV; always guessing the measured median gives 15%), too strong in 21 of 26, with the right sign in 48 of 62 changes over 0.1 eV. Whether the flat cluster of six is the lower gave the observed wetting in 50 of 59 pairs, and wrongly said 'wets' in 9 and 'does not wet' in 0, while guessing that metals alone are wetted gets 50. No nitride, silica or passivated face was among these. The search can miss a form's lowest cluster, and the slab, its mesh or a sheet's cell can be too small. A search of twice the effort from another seed, on 25 random pairs whose surface mostly stays intact, ended over 0.1 eV lower for 8 of 129 structures and as much higher for 1 (by at most 1.2 eV, or 11% of that one's binding against free atoms). It found 6 forms that the first hadn't, and missed 3. With a denser mesh (and a metal one layer thicker) or a wider sheet, the binding per atom of 12 clusters of four against free atoms moved by at most 0.09 eV (2%). Heaped less flat moved by at most 0.11 eV (10% of its mean size), but for one case whose new search missed the lowest heap, by 2.0 eV."], "members": [{"member": "Ag(111)", "r²SCAN+rVV10": 0.58, "RPBE": 0.2, "PBEsol": 0.5}, {"member": "Al(111)", "r²SCAN+rVV10": 0.56, "RPBE": 0.38, "PBEsol": 0.65}, {"member": "Co(0001)", "RPBE": 0.44, "r²SCAN+rVV10": 0.79}, {"member": "Cu(100)", "r²SCAN+rVV10": 0.98, "RPBE": 0.61, "PBEsol": 0.93}, {"member": "Cu(111)", "r²SCAN+rVV10": 0.74, "RPBE": 0.35, "PBEsol": 0.66}, {"member": "Ir(111)", "r²SCAN+rVV10": 0.69, "RPBE": 0.3, "PBEsol": 0.6}, {"member": "Mo(110)", "r²SCAN+rVV10": 1.07, "RPBE": 0.79, "PBEsol": 1.05}, {"member": "Mo(110), with half a layer of O in threefold hollows (2×1)", "note": "Its own record lists doubts.", "r²SCAN+rVV10": 0.09, "RPBE": -0.42, "PBEsol": -0.13}, {"member": "Pt(111)", "note": "Its own record lists doubts.", "r²SCAN+rVV10": 0.8, "RPBE": 0.4, "PBEsol": 0.69}, {"member": "Rh(111)", "note": "Its own record lists doubts.", "PBEsol": 0.8, "r²SCAN+rVV10": 0.9, "RPBE": 0.51}, {"member": "Ru(0001)", "note": "Its own record lists doubts.", "r²SCAN+rVV10": 0.95, "RPBE": 0.59, "PBEsol": 0.88}, {"member": "Ru(0001), with a full layer of H in fcc hollows", "r²SCAN+rVV10": -0.2, "RPBE": -0.53, "PBEsol": -0.22}, {"member": "Ru(0001), with a quarter layer of O in hcp hollows (2×2)", "note": "Its own record lists doubts.", "r²SCAN+rVV10": 0.28, "RPBE": -0.12, "PBEsol": 0.21}, {"member": "Si(100)-(2×1), with one H on each dimer atom", "note": "Its flat form's atoms differ in height by 0.9 Å, so that form isn't a level layer. A reacted structure lies 0.5 eV lower in r²SCAN+rVV10. Its own record lists doubts.", "r²SCAN+rVV10": 0.14, "PBEsol": 0.33, "rev-vdW-DF2": 0.03, "HSE06+D3(BJ)": 0.07}, {"member": "Si(111), with one CH₃ on each top Si atom", "note": "A cluster on top may be only metastable, and bindings can't be compared between metals here.", "r²SCAN+rVV10": -0.1, "PBEsol": -0.22, "rev-vdW-DF2": -0.1, "HSE06+D3(BJ)": -0.08}, {"member": "Ta(110)", "r²SCAN+rVV10": 1.36, "RPBE": 1.12, "PBEsol": 1.26}, {"member": "Ti(0001)", "note": "Its own record lists doubts.", "PBEsol": 1.35, "r²SCAN+rVV10": 1.12, "RPBE": 1.01}, {"member": "TiN(111), with a full layer of F in the places of the next N", "note": "Its flat form's atoms differ in height by 1.1 Å, so that form isn't a level layer. Its own record lists doubts.", "r²SCAN+rVV10": 0.0}, {"member": "TiN(111), with a full layer of NH in the places of the next N", "note": "Its own record lists doubts.", "r²SCAN+rVV10": -0.25, "RPBE": -0.06, "PBEsol": -0.37}, {"member": "TiN(111), with a full layer of O in the places of the next N", "r²SCAN+rVV10": -0.5}, {"member": "W(110)", "r²SCAN+rVV10": 1.0, "RPBE": 0.71, "PBEsol": 0.96}, {"member": "W(110), with half a layer of O in threefold hollows (2×1)", "note": "Its own record lists doubts.", "r²SCAN+rVV10": -0.18, "RPBE": -0.61, "PBEsol": -0.39}, {"member": "a free monolayer of MoS₂, with one top S in 16 missing", "note": "Its flat form's atoms differ in height by 1.9 Å, so that form isn't a level layer. Its own record lists doubts.", "r²SCAN+rVV10": -0.48, "PBEsol": -0.37, "rev-vdW-DF2": -0.23, "HSE06+D3(BJ)": -0.52}, {"member": "bare AlN(10-10)", "r²SCAN+rVV10": 0.55, "PBEsol": 0.53, "rev-vdW-DF2": 0.39, "HSE06+D3(BJ)": 0.6}, {"member": "bare CoSi₂(111), ending in a Si–Co–Si trilayer", "r²SCAN+rVV10": 0.74, "RPBE": 0.08}, {"member": "bare GaAs(110)", "note": "Its flat form's atoms differ in height by 1.0 Å, so that form isn't a level layer. Its own record lists doubts.", "r²SCAN+rVV10": 1.19, "PBEsol": 1.13, "rev-vdW-DF2": 0.89, "HSE06+D3(BJ)": 1.22}, {"member": "bare GaN(10-10)", "r²SCAN+rVV10": 0.52, "PBEsol": 0.39, "rev-vdW-DF2": 0.31, "HSE06+D3(BJ)": 0.43}, {"member": "bare Ge(100), with buckled dimers (p(2×2))", "note": "Its heaped form reaches 1.4 Å deeper than the flat one, into the surface or a hollow of it, and so isn't a mound on top. In PBEsol and rev-vdW-DF2 its lone adatom is another, from a wider search. Its own record lists doubts.", "r²SCAN+rVV10": 0.77, "PBEsol": 0.57, "rev-vdW-DF2": 0.56, "HSE06+D3(BJ)": 0.67}, {"member": "bare InP(110)", "note": "Its flat form's atoms differ in height by 1.0 Å, so that form isn't a level layer. Its heaped form reaches 2.8 Å deeper than the flat one, into the surface or a hollow of it, and so isn't a mound on top. Its own record lists doubts.", "r²SCAN+rVV10": -0.04, "PBEsol": -0.2, "rev-vdW-DF2": -0.02, "HSE06+D3(BJ)": -0.1}, {"member": "bare MgO(100)", "r²SCAN+rVV10": 0.0, "PBEsol": -0.11, "rev-vdW-DF2": -0.07, "HSE06+D3(BJ)": 0.16}, {"member": "bare NiAl(110)", "note": "Its own record lists doubts.", "r²SCAN+rVV10": 0.5, "RPBE": 0.2}, {"member": "bare RuAl(110)", "note": "Its own record lists doubts.", "PBEsol": 0.94, "r²SCAN+rVV10": 1.02, "RPBE": 0.63}, {"member": "bare RuO₂(110)", "note": "Its own record lists doubts.", "PBEsol": 0.37, "r²SCAN+rVV10": 0.48, "RPBE": 0.02}, {"member": "bare Si(100), with buckled dimers (p(2×2))", "note": "In PBEsol its lone adatom is another, from a wider search. Its own record lists doubts.", "r²SCAN+rVV10": 0.91, "PBEsol": 1.08, "rev-vdW-DF2": 1.0, "HSE06+D3(BJ)": 0.92}, {"member": "bare TaC(100)", "r²SCAN+rVV10": 0.53, "RPBE": 0.37, "PBEsol": 0.42}, {"member": "bare TiC(100)", "r²SCAN+rVV10": -0.06, "RPBE": -0.41, "PBEsol": -0.05}, {"member": "bare TiN(100)", "note": "Its own record lists doubts.", "r²SCAN+rVV10": 0.73, "RPBE": 0.25, "PBEsol": 0.57}, {"member": "bare TiN(111), ending in Ti", "note": "Its own record lists doubts.", "PBEsol": 1.29, "r²SCAN+rVV10": 1.25, "RPBE": 0.98}, {"member": "bare WC(0001), ending in W", "note": "Its own record lists doubts.", "r²SCAN+rVV10": 0.62, "RPBE": 0.28, "PBEsol": 0.67}, {"member": "bare cubic TaN(100), distorted", "note": "Its own record lists doubts.", "PBEsol": 0.58, "r²SCAN+rVV10": 0.67}, {"member": "bare monoclinic HfO₂(-111)", "r²SCAN+rVV10": 0.25, "PBEsol": 0.14, "rev-vdW-DF2": 0.12, "HSE06+D3(BJ)": 0.18}, {"member": "bare rutile TiO₂(110)", "note": "Its own record lists doubts.", "r²SCAN+rVV10": 0.13, "PBEsol": 0.02, "rev-vdW-DF2": 0.04, "HSE06+D3(BJ)": 0.09}, {"member": "bare wurtzite ZnO(10-10)", "r²SCAN+rVV10": 0.67, "PBEsol": 0.5, "rev-vdW-DF2": 0.42, "HSE06+D3(BJ)": 0.47}, {"member": "bare α-Al₂O₃(0001)", "note": "Its flat form's atoms differ in height by 1.1 Å, so that form isn't a level layer.", "r²SCAN+rVV10": 0.5, "PBEsol": 0.51, "rev-vdW-DF2": 0.38, "HSE06+D3(BJ)": 0.48}, {"member": "bare β-Si₃N₄(0001)", "note": "Its own record lists doubts.", "r²SCAN+rVV10": 0.09, "PBEsol": -0.01, "rev-vdW-DF2": -0.05, "HSE06+D3(BJ)": 0.28}, {"member": "bare θ-TaN(0001), ending in Ta", "note": "Its own record lists doubts.", "PBEsol": 1.17, "r²SCAN+rVV10": 1.21, "RPBE": 0.84}, {"member": "graphene", "r²SCAN+rVV10": -0.09, "rev-vdW-DF2": -0.11}, {"member": "hydroxylated monoclinic HfO₂(-111), with 2.3 terminal OH and 2.3 bridging OH per nm²", "r²SCAN+rVV10": 0.42, "PBEsol": 0.38, "rev-vdW-DF2": 0.22, "HSE06+D3(BJ)": 0.35}, {"member": "hydroxylated α-Al₂O₃(0001), with 15.3 bridging OH per nm²", "note": "Its flat form's atoms differ in height by 0.9 Å, so that form isn't a level layer.", "r²SCAN+rVV10": -0.1, "PBEsol": -0.22, "rev-vdW-DF2": -0.18, "HSE06+D3(BJ)": -0.07}, {"member": "monolayer 1T-HfS₂", "note": "Its own record lists doubts.", "r²SCAN+rVV10": -0.54, "PBEsol": -0.75, "rev-vdW-DF2": -0.4, "HSE06+D3(BJ)": -0.49, "r²SCAN+rVV10 in VASP": -0.53}, {"member": "monolayer MoSe₂", "note": "Its own record lists doubts.", "r²SCAN+rVV10": -0.16, "PBEsol": -0.2, "rev-vdW-DF2": -0.13, "HSE06+D3(BJ)": -0.09}, {"member": "monolayer MoS₂", "note": "Its own record lists doubts.", "r²SCAN+rVV10": -0.15, "PBEsol": -0.19, "rev-vdW-DF2": -0.13, "HSE06+D3(BJ)": -0.08}, {"member": "monolayer WSe₂", "r²SCAN+rVV10": -0.14, "PBEsol": -0.19, "HSE06+D3(BJ)": -0.08}, {"member": "monolayer WS₂", "r²SCAN+rVV10": -0.14, "PBEsol": -0.18, "HSE06+D3(BJ)": -0.07}, {"member": "monolayer h-BN", "r²SCAN+rVV10": -0.11, "rev-vdW-DF2": -0.15, "HSE06+D3(BJ)": -0.07}, {"member": "α-cristobalite SiO₂(101) with 2.4 OSiMe₃ and 2.4 OH per nm²", "note": "Its flat form's atoms differ in height by 1.8 Å, so that form isn't a level layer. Its own record lists doubts.", "r²SCAN+rVV10": 0.01, "HSE06+D3(BJ)": -0.04}, {"member": "α-cristobalite SiO₂(101) with 4.9 F per nm²", "r²SCAN+rVV10": 0.03, "PBEsol": -0.01, "rev-vdW-DF2": 0.02, "HSE06+D3(BJ)": 0.03}, {"member": "α-cristobalite SiO₂(101) with 4.9 single silanols per nm²", "note": "Its own record lists doubts.", "r²SCAN+rVV10": 0.02, "PBEsol": -0.02, "rev-vdW-DF2": -0.01, "HSE06+D3(BJ)": -0.01}, {"member": "β-Si₃N₄(10-10) with 4.5 NH₂ and 4.5 NH per nm²", "note": "Its own record lists doubts.", "r²SCAN+rVV10": 0.32, "PBEsol": 0.3, "rev-vdW-DF2": 0.42, "HSE06+D3(BJ)": 0.38}, {"member": "θ-TaN(0001), with a full layer of NH in the places of the next N", "note": "In r²SCAN+rVV10 its lone adatom is another, from a wider search. Its own record lists doubts.", "PBEsol": -0.36, "RPBE": -0.06}]}]}